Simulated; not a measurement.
{"material": "Pm-3m TmAu(111) on Fm-3m RbH(100)", "family": "metals on semiconductors and insulators", "design": {"substrate": "RbH", "film": "TmAu", "fit": 1}, "method": "One abrupt interface between two stoichiometric slabs in vacuum, at 0 K, with the film strained to the substrate. Indices are on the axes of each space group's standard setting. Each crystal was relaxed beforehand in r²SCAN+rVV10 in VASP. The learned potential PET-MAD ranked its faces and endings, and with D3 chose the arrangement, and but for magnetic metals and some other magnets set the film's thinning and inner displacements and each slab's far face, which DFT holds as they are. r²SCAN+rVV10 in our DFT code (PAW, 480 eV, dipole correction) relaxed up to 6 Å on each side of the interface, and the same atoms of each slab alone, for up to three pairs of endings. The values are those of the pair with the highest work of separation less the cost of its two cuts, which is the potential's less what the bare slabs gain in DFT. Band edges are those of the unstrained bulk crystals in HSE06, plus any spin–orbit shift from r²SCAN in VASP, lined up by the atoms' potentials in each slab's middle, and followed to the interface along any field there.", "check_against_measurements": {"summary": "The barriers were compared with published measurements on 249 pairs, whatever face was measured and with a pair's two barriers related by its measured gap, and were 0.45 eV off for electrons and 0.53 for holes (root mean square), with the largest misses on wide gaps. Their differences between two substrates under one metal beat predicting none, though for electrons only narrowly without the gaps of over 5 eV, but those between two metals on one substrate didn't: they were 0.44 eV off against 0.38, though 70% of those measured at 0.2 eV or more had the right sign. The works were compared with those of 62 pairs, mostly from liquid drops on ceramics or glass and then raised by 28% (the median by which the solid metals' calculated surface energies exceed their liquids' measured surface tensions), and were 0.76 J/m² too high on average, most of all on nitrides, SiC and diamond, and their differences were worse than predicting none (1.04 against 0.54 J/m²). The dipole is unchecked. Where two metals' barriers were calculated to differ by 0.65 eV or more, the measured difference was typically a third of that, so a ranking of metals is the calculation's, and may not hold in real contacts. The 25 electron barriers that were calculated at 0.6 eV or less, with 1.5 eV or more for holes, were 0.5 eV too low on average. About a fifth of the library was added after this comparison: most of its magnets, ordered alloys and semimetals, every crystal of over 24 atoms, and those with Pr, Nd or a noble gas. Eleven electron barriers with those metals, seven of them Cr's, were then 0.77 eV off, or 0.43 without Cr on BN, which was 2.2 eV too low. Three more were stopped unfinished.", "properties": {"electron barrier": {"bar": "missed, with an error in a change of substrate of 0.63 eV, against a bar of 0.40 and 1.31 for predicting no change", "least_change_taken_as_resolved": "0.65 eV"}, "hole barrier": {"bar": "missed, with an error in a change of substrate of 0.80 eV, against a bar of 0.40 and 1.71 for predicting no change", "least_change_taken_as_resolved": "0.8 eV"}}, "failed": {"a barrier's change between two metals on one substrate": "an error of 0.44 eV, against a bar of 0.40 and 0.38 for predicting no change", "work of separation": "an error in a change of 1.04 J/m², against a bar of 0.45 and 0.54 for predicting no change"}}, "known_limit": "Against measurements of liquid metals on crystals with a gap, this method's works of separation did worse than predicting no change. They are those of ideal, clean faces, and can be many times the measured ones, above all on diamond, SiC and nitrides. Where our DFT code holds a lanthanide's 4f shell in the core, it uses pslibrary's PAW files with an added f projector. That projector was set by agreement with VASP, so a repeat in VASP isn't wholly independent. Our DFT code often warns that a k-mesh, which is shifted off Γ, lacks the crystal's symmetry. For 107 bulk crystals with that warning, the HSE06 gaps were within 0.1 eV of VASP's. Its effect on the slabs is untested.", "warnings": ["The 4f electrons of Tm are held in the core, as for a trivalent atom, by pslibrary's PAW files with an added f projector that was set by agreement with VASP.", "Nothing tests how far the two crystals would react in time, or whether this interface could be grown. Other faces, endings or oxygen contents can give very different values."], "substrate": {"formula": "RbH", "space_group": "Fm-3m", "lattice_lengths_A": [5.961, 5.961, 5.961], "face": "(100)", "cells_in_the_ending": 1, "outer_planes_before_relaxing": "RbH, RbH at 3.0 Å", "on_the_relaxed_bare_face": "each element's outermost atom lies at a depth of 0.0 Å for Rb and 0.1 Å for H", "hse06_gap_eV": 3.9, "r2scan_rvv10_gap_without_spin_orbit_coupling_eV": 3.24, "spin_orbit_coupling_included": true, "bare_ionisation_energy_eV": 3.98, "bare_electron_affinity_eV": 0.08}, "film": {"formula": "TmAu", "space_group": "Pm-3m", "lattice_lengths_A": [3.51, 3.51, 3.51], "face": "(111)", "cells_in_the_ending": 1, "outer_planes_before_relaxing": "Tm, Au at 1.0 Å, Tm at 2.0 Å", "on_the_relaxed_bare_face": "each element's outermost atom lies at a depth of 0.0 Å for Tm and 0.9 Å for Au", "note": "The lattice lengths are the unstrained crystal's, and the bare levels the strained film's.", "bare_work_function_eV": 2.71}, "fit": "5 cells of TmAu(111) on 6 of RbH(100), with [1-21] along [011], in 106.6 Å² and 144 atoms; the film is strained by +1.9% and −1.9% in the plane and +0.2% along its normal", "values": {"electron_barrier_eV": 0.35, "hole_barrier_eV": 3.56, "work_of_separation_J_per_m2": 0.8, "shortest_distance_across_A": 2.22, "interface_dipole_eV": 2.29}, "standard_errors": {}, "definitions": {"electron_barrier_eV": "The substrate's conduction edge less the Fermi level.", "hole_barrier_eV": "The Fermi level less the substrate's valence edge.", "work_of_separation_J_per_m2": "The energy to part the interface into two relaxed slabs, with the film still strained.", "shortest_distance_across_A": "The shortest distance between an atom of the substrate and one of the film.", "interface_dipole_eV": "How far joining raises the film's levels against the substrate's, from where a common vacuum level puts them."}, "search": ["the learned potential PET-MAD, with D3's dispersion, relaxed 32 placings of 2 pairs of endings, and has a work of separation of 0.76 J/m² for this one", "RbH ends, before relaxing and in one cell of its face, in RbH, RbH at 3.0 Å", "TmAu ends, before relaxing and in one cell of its face, in Tm, Au at 1.0 Å, Tm at 2.0 Å", "the potential has no spin, and was given Y in place of Tm"], "other_endings": ["in the same DFT with TmAu ending in Au, Tm at 1.0 Å, Au at 2.0 Å, which ranks 0.04 J/m² behind: electron barrier 0.44 eV, hole barrier 3.46 eV, dipole +3.20 eV and work of separation 0.77 J/m², with a bare work function of 3.72 eV for TmAu and Au–H nearest across (its joined cell's furthest atom, of H, moved 1.24 Å; less sure, for a rearranged joined cell)"], "bonding": "shortest distance across 2.22 Å (Tm–H, the film's atom first); contacts within 1.17 times their covalent radii and 0.7 Å of both atoms' shortest: Tm–H 5.6 per nm² at 2.22–2.27 Å, Au–Rb 4.7 per nm² at 3.54–4.10 Å", "structure": {"cell_A": [[-8.43, 0.0, 0.0], [-4.215, -12.644, 0.0], [0.0, 0.0, 44.8]], "symbols": "Rb H Rb H Rb H Rb H Rb H Rb H Rb H Rb H Rb H Rb H Rb H Rb H Rb H Rb H Rb H Rb H Rb H Rb H Rb H Rb H Rb H Rb H Rb H Rb H Rb H Rb H Rb H Rb H Rb H Rb H Rb H Rb H Rb H Rb H Rb H Rb H Rb H Rb H Rb H Rb H Rb H Rb H Au Tm Au Tm Au Tm Au Tm Au Tm Au Tm Au Tm Au Tm Au Tm Au Tm Au Tm Au Tm Au Tm Au Tm Au Tm Au Tm Au Tm Au Tm Au Tm Au Tm Au Tm Au Tm Au Tm Au Tm Au Tm Au Tm Au Tm Au Tm Au Tm Au Tm", "substrate_atoms": 84, "positions_from_the_learned_potential_A": [[-8.43, -8.43, 6.62], [-6.33, -6.33, 6.7], [-6.31, -6.31, 9.6], [-8.43, -8.43, 9.59], [-8.43, -8.43, 12.58], [-6.32, -6.32, 12.58], [-6.32, -6.32, 15.56], [-8.43, -8.43, 15.56], [-8.43, -8.43, 18.54], [-6.32, -6.32, 18.54], [-6.32, -6.37, 21.51], [-8.47, -8.44, 21.55], [-8.4, -8.48, 24.38], [-5.95, -7.07, 24.81], [-8.43, -4.22, 6.62], [-6.33, -2.11, 6.7], [-6.31, -2.1, 9.6], [-8.43, -4.21, 9.59], [-8.43, -4.21, 12.58], [-6.32, -2.11, 12.58], [-6.32, -2.11, 15.56], [-8.43, -4.21, 15.56], [-8.43, -4.21, 18.54], [-6.32, -2.11, 18.54], [-6.35, -2.17, 21.43], [-8.44, -4.21, 21.63], [-8.72, -3.82, 24.47], [-6.16, -2.93, 24.89], [-4.22, -8.43, 6.62], [-2.11, -6.33, 6.7], [-10.53, -6.31, 9.6], [-4.22, -8.43, 9.59], [-4.21, -8.43, 12.58], [-2.11, -6.32, 12.58], [-2.11, -6.32, 15.56], [-4.21, -8.43, 15.56], [-4.21, -8.43, 18.54], [-2.11, -6.32, 18.54], [-10.48, -6.27, 21.32], [-4.15, -8.44, 21.49], [-3.58, -8.39, 24.23], [-10.26, -6.2, 24.8], [-4.22, -4.22, 6.62], [-2.11, -2.11, 6.7], [-2.1, -2.1, 9.6], [-4.22, -4.21, 9.59], [-4.21, -4.21, 12.58], [-2.11, -2.11, 12.58], [-2.11, -2.11, 15.56], [-4.21, -4.21, 15.56], [-4.21, -4.21, 18.54], [-2.11, -2.11, 18.54], [-2.12, -2.03, 21.46], [-4.19, -4.23, 21.63], [-4.28, -4.79, 24.47], [-1.96, -1.47, 24.82], [-4.22, -0.0, 6.62], [-6.33, -10.54, 6.7], [-6.31, -10.53, 9.6], [-8.43, -12.64, 9.59], [-4.21, -0.0, 12.58], [-6.32, -10.54, 12.58], [-6.32, -10.54, 15.56], [-4.21, -0.0, 15.56], [-4.21, -0.0, 18.54], [-6.32, -10.54, 18.54], [-6.34, -10.47, 21.42], [-4.23, -0.03, 21.66], [-4.62, -0.54, 24.53], [-5.95, -9.55, 24.84], [-0.0, -0.0, 6.62], [-10.54, -10.54, 6.7], [-10.53, -10.53, 9.6], [-4.22, -12.64, 9.59], [0.0, 0.0, 12.58], [-10.54, -10.54, 12.58], [-10.54, -10.54, 15.56], [0.0, 0.0, 15.56], [0.0, 0.0, 18.54], [-10.54, -10.54, 18.54], [-10.49, -10.61, 21.37], [-4.23, -12.6, 21.67], [-4.57, -11.89, 24.54], [-10.36, -10.73, 24.77], [-8.79, -3.41, 38.18], [-7.43, -5.94, 37.56], [-6.02, -3.42, 36.26], [-8.85, -3.42, 35.33], [-7.47, -5.94, 34.54], [-6.04, -3.42, 33.21], [-8.84, -3.41, 32.17], [-7.44, -5.99, 31.15], [-6.06, -3.43, 30.1], [-8.9, -3.47, 29.12], [-7.47, -5.91, 28.01], [-6.16, -3.24, 27.1], [-4.57, -5.94, 38.18], [-3.22, -8.47, 37.56], [-10.23, -5.95, 36.26], [-4.64, -5.94, 35.33], [-3.26, -8.47, 34.54], [-10.25, -5.95, 33.21], [-4.62, -5.94, 32.12], [-3.27, -8.49, 31.12], [-10.28, -6.0, 30.08], [-4.66, -5.92, 29.01], [-3.3, -8.47, 27.99], [-10.24, -6.06, 27.06], [-4.57, -11.0, 38.18], [-7.43, -0.88, 37.56], [-10.23, -11.01, 36.26], [-4.64, -11.0, 35.33], [-7.47, -0.89, 34.54], [-10.25, -11.0, 33.21], [-4.62, -11.03, 32.1], [-7.45, -0.89, 31.1], [-10.32, -10.99, 30.06], [-4.73, -11.01, 28.95], [-7.49, -0.78, 27.93], [-10.28, -10.88, 27.03], [-8.79, -8.47, 38.18], [-7.43, -11.0, 37.56], [-6.02, -8.48, 36.26], [-8.85, -8.47, 35.33], [-7.47, -11.0, 34.54], [-6.04, -8.48, 33.21], [-8.88, -8.47, 32.18], [-7.45, -10.97, 31.14], [-6.0, -8.47, 29.87], [-8.8, -8.51, 29.04], [-7.46, -11.06, 27.8], [-6.01, -8.34, 26.74], [-4.57, -0.89, 38.18], [-3.22, -3.41, 37.56], [-1.8, -0.89, 36.26], [-4.64, -0.89, 35.33], [-3.26, -3.41, 34.54], [-1.82, -0.89, 33.21], [-4.63, -0.87, 32.15], [-3.24, -3.4, 31.13], [-1.84, -0.85, 30.08], [-4.65, -0.83, 29.05], [-3.31, -3.51, 27.94], [-1.88, -1.16, 27.05]], "relaxed_positions_A": [[-8.43, -8.43, 6.62], [-6.33, -6.33, 6.7], [-6.31, -6.31, 9.6], [-8.43, -8.43, 9.59], [-8.43, -8.43, 12.58], [-6.32, -6.32, 12.58], [-6.32, -6.32, 15.56], [-8.43, -8.43, 15.56], [-8.43, -8.43, 18.54], [-6.32, -6.32, 18.54], [-6.34, -6.4, 21.68], [-8.48, -8.44, 21.5], [-8.44, -8.47, 24.47], [-5.97, -7.2, 24.83], [-8.43, -4.22, 6.62], [-6.33, -2.11, 6.7], [-6.31, -2.1, 9.6], [-8.43, -4.21, 9.59], [-8.43, -4.21, 12.58], [-6.32, -2.11, 12.58], [-6.32, -2.11, 15.56], [-8.43, -4.21, 15.56], [-8.43, -4.21, 18.54], [-6.32, -2.11, 18.54], [-6.34, -2.19, 21.6], [-8.44, -4.19, 21.55], [-8.8, -3.73, 24.6], [-6.17, -2.97, 24.88], [-4.22, -8.43, 6.62], [-2.11, -6.33, 6.7], [-10.53, -6.31, 9.6], [-4.22, -8.43, 9.59], [-4.21, -8.43, 12.58], [-2.11, -6.32, 12.58], [-2.11, -6.32, 15.56], [-4.21, -8.43, 15.56], [-4.21, -8.43, 18.54], [-2.11, -6.32, 18.54], [-10.48, -6.26, 21.47], [-4.14, -8.43, 21.45], [-3.55, -8.44, 24.3], [-10.27, -6.18, 24.79], [-4.22, -4.22, 6.62], [-2.11, -2.11, 6.7], [-2.1, -2.1, 9.6], [-4.22, -4.21, 9.59], [-4.21, -4.21, 12.58], [-2.11, -2.11, 12.58], [-2.11, -2.11, 15.56], [-4.21, -4.21, 15.56], [-4.21, -4.21, 18.54], [-2.11, -2.11, 18.54], [-2.12, -2.03, 21.62], [-4.2, -4.25, 21.57], [-4.38, -4.94, 24.56], [-1.96, -1.34, 24.86], [-4.22, -0.0, 6.62], [-6.33, -10.54, 6.7], [-6.31, -10.53, 9.6], [-8.43, -12.64, 9.59], [-4.21, 0.0, 12.58], [-6.32, -10.54, 12.58], [-6.32, -10.54, 15.56], [-4.21, 0.0, 15.56], [-4.21, 0.0, 18.54], [-6.32, -10.54, 18.54], [-6.34, -10.47, 21.62], [-4.22, -0.03, 21.55], [-4.62, -0.57, 24.62], [-5.96, -9.61, 24.85], [-0.0, -0.0, 6.62], [-10.54, -10.54, 6.7], [-10.53, -10.53, 9.6], [-4.22, -12.64, 9.59], [0.0, 0.0, 12.58], [-10.54, -10.54, 12.58], [-10.54, -10.54, 15.56], [0.0, 0.0, 15.56], [0.0, 0.0, 18.54], [-10.54, -10.54, 18.54], [-10.48, -10.62, 21.49], [-4.21, -12.61, 21.56], [-4.49, -11.9, 24.57], [-10.31, -10.74, 24.78], [-8.78, -3.41, 37.88], [-7.43, -5.94, 37.26], [-6.01, -3.42, 35.95], [-8.84, -3.41, 35.02], [-7.46, -5.94, 34.24], [-6.03, -3.42, 32.91], [-8.85, -3.42, 31.96], [-7.45, -5.96, 30.96], [-6.07, -3.42, 30.0], [-8.9, -3.45, 28.99], [-7.46, -5.88, 27.83], [-6.13, -3.21, 27.09], [-4.57, -5.94, 37.88], [-3.21, -8.47, 37.26], [-10.22, -5.95, 35.95], [-4.63, -5.94, 35.02], [-3.25, -8.47, 34.24], [-10.25, -5.94, 32.91], [-4.62, -5.93, 31.91], [-3.24, -8.47, 30.96], [-10.3, -5.96, 29.98], [-4.69, -5.93, 28.9], [-3.28, -8.46, 27.83], [-10.25, -6.05, 27.06], [-4.57, -11.0, 37.88], [-7.43, -0.88, 37.26], [-10.22, -11.0, 35.95], [-4.63, -11.0, 35.02], [-7.46, -0.88, 34.24], [-10.25, -11.0, 32.91], [-4.62, -11.01, 31.9], [-7.46, -0.88, 30.94], [-10.31, -10.97, 29.97], [-4.7, -10.98, 28.88], [-7.5, -0.74, 27.77], [-10.26, -10.88, 27.05], [-8.78, -8.47, 37.88], [-7.43, -11.0, 37.26], [-6.01, -8.47, 35.95], [-8.84, -8.47, 35.02], [-7.46, -11.0, 34.24], [-6.03, -8.47, 32.91], [-8.85, -8.47, 31.94], [-7.45, -10.98, 30.97], [-6.0, -8.46, 29.88], [-8.79, -8.47, 28.94], [-7.47, -11.04, 27.8], [-6.01, -8.42, 26.73], [-4.57, -0.88, 37.88], [-3.21, -3.41, 37.26], [-1.8, -0.89, 35.95], [-4.63, -0.88, 35.02], [-3.25, -3.41, 34.24], [-1.82, -0.89, 32.91], [-4.63, -0.88, 31.95], [-3.24, -3.4, 30.95], [-1.86, -0.85, 30.0], [-4.68, -0.83, 28.97], [-3.28, -3.52, 27.78], [-1.91, -1.09, 27.08]], "largest_force_eV_per_A": 0.021}, "run_times": ["structure search with the learned potential PET-MAD and D3 (144 atoms): 245 s on 16 vCPUs (AMD EPYC).", "r²SCAN+rVV10 potentials and edges of a bulk crystal in our DFT code (2 atoms): 5 s on 16 vCPUs (AMD EPYC).", "HSE06 band edges of a bulk crystal in our DFT code (2 atoms): 5 s on 16 vCPUs (AMD EPYC).", "r²SCAN+rVV10 relaxation of a slab in our DFT code, 2 runs (144 atoms): 1,897 to 4,025 s each on 16 vCPUs (AMD EPYC, Intel Xeon).", "r²SCAN+rVV10 single point of a slab in our DFT code, 5 runs (60 to 144 atoms): 52 to 353 s each on 16 vCPUs (AMD EPYC, Intel Xeon).", "r²SCAN+rVV10 relaxation of a slab in our DFT code, 4 runs (60 to 144 atoms): 40 to 206 s each on 16 vCPUs (AMD EPYC)."]}